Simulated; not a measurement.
{"material": "amorphous Si₉₄Al₆ oxide", "family": "silicate, aluminate and oxynitride glasses", "design": {"Al": 6, "Mg": 0, "Sr": 0, "La": 0, "Y": 0, "Sc": 0, "Ta": 0, "Ti": 0, "nitrogen": 0}, "nominal_atomic_percent": {"Si": 31.65, "Al": 2.02, "O": 66.33}, "method": "One small cell of this glass, which a learned potential quenched from the melt. r²SCAN in the DFT code relaxed the atoms without spin, in a cell whose volume the potential had set, and HSE06 was run on the result. A gap lies between a cell's highest filled and lowest empty levels at Γ, so tail and defect states count. The formation energy is from the elements' crystals and O₂ and N₂ molecules, with no correction. The quench is many orders of magnitude faster than any real melt's, and the glass has no hydrogen or pores, so a deposited film may be denser or lighter. This composition may crystallise or unmix when it is really melted.", "check_against_measurements": "None of these values has been checked against measurements.", "atoms_in_the_cell": {"Al": 2, "O": 53, "Si": 25}, "shows_crystalline_order": false, "formation_energy_ev_per_atom": -2.916, "r2scan_gap_ev": 5.542, "hse06_gap_ev": 6.642, "relaxation": {"converged": true, "steps": 7, "energy_change_ev": -0.071, "largest_force_left_ev_per_angstrom": 0.036}, "structure_from_the_learned_potential": {"cubic_cell_side_angstrom": 10.66, "positions_angstrom": {"Al": [[6.943, 1.751, 6.726], [0.866, 3.114, 9.033]], "O": [[3.673, 9.744, 6.855], [8.464, 2.113, 3.504], [9.39, 10.509, 3.334], [7.725, 5.998, 4.06], [2.267, 3.229, 8.122], [5.162, 2.101, 2.758], [4.325, 10.643, 4.152], [3.871, 10.308, 9.475], [0.853, 4.156, 3.189], [0.167, 2.234, 4.759], [8.566, 6.269, 6.735], [1.539, 6.515, 4.082], [2.799, 8.674, 4.645], [6.278, 0.451, 10.118], [10.013, 6.412, 10.62], [8.437, 0.401, 1.062], [1.682, 6.477, 9.521], [8.457, 8.156, 2.802], [4.541, 0.056, 1.386], [5.516, 8.702, 5.32], [6.551, 0.1, 6.622], [3.818, 7.726, 8.745], [7.145, 8.366, 7.369], [4.157, 2.16, 10.326], [1.866, 4.002, 5.639], [7.813, 7.116, 9.387], [4.699, 4.292, 4.065], [0.045, 8.594, 4.217], [3.929, 3.993, 1.523], [10.482, 10.345, 7.04], [8.074, 2.391, 10.383], [0.687, 4.148, 10.352], [6.013, 3.964, 10.395], [8.6, 0.327, 8.854], [3.831, 5.042, 9.79], [1.054, 7.918, 6.422], [1.661, 9.253, 8.534], [10.435, 2.052, 8.339], [6.336, 2.551, 5.338], [8.33, 4.706, 9.566], [7.782, 6.09, 1.27], [4.297, 3.551, 6.563], [6.399, 5.052, 5.993], [1.484, 6.025, 1.442], [6.733, 0.103, 3.001], [6.946, 2.814, 8.102], [9.924, 6.035, 2.789], [8.21, 9.138, 5.214], [2.979, 5.656, 7.369], [8.876, 4.022, 5.359], [2.736, 2.552, 3.594], [8.791, 1.589, 6.318], [9.786, 8.134, 8.134]], "Si": [[9.227, 2.502, 4.904], [6.84, 9.287, 6.097], [4.069, 9.464, 5.277], [7.857, 0.813, 10.255], [0.818, 5.721, 2.881], [1.424, 3.191, 4.327], [5.433, 3.862, 5.465], [8.213, 0.704, 2.661], [7.926, 5.35, 5.546], [8.42, 6.545, 2.704], [9.609, 0.877, 7.67], [3.149, 6.23, 8.878], [8.454, 6.07, 10.429], [0.418, 8.894, 7.553], [4.083, 3.264, 2.971], [4.696, 0.6, 10.493], [1.379, 7.931, 4.842], [2.839, 4.101, 6.919], [5.161, 0.495, 2.852], [0.805, 5.734, 10.646], [9.193, 9.052, 3.944], [3.293, 9.25, 8.381], [4.438, 3.769, 10.646], [8.34, 7.438, 7.88], [7.284, 3.487, 9.512]]}}, "structure_relaxed_by_dft": {"cubic_cell_side_angstrom": 10.66, "positions_angstrom": {"Al": [[6.918, 1.748, 6.728], [0.866, 3.118, 9.026]], "O": [[3.697, 9.687, 6.846], [8.461, 2.132, 3.509], [9.388, 10.533, 3.355], [7.744, 6.038, 4.07], [2.257, 3.232, 8.108], [5.124, 2.085, 2.735], [4.342, 10.628, 4.162], [3.907, 10.288, 9.461], [0.839, 4.165, 3.192], [0.159, 2.259, 4.781], [8.548, 6.274, 6.747], [1.543, 6.509, 4.092], [2.842, 8.647, 4.609], [6.274, 0.54, 10.136], [10.009, 6.36, 10.617], [8.428, 0.431, 1.075], [1.677, 6.436, 9.511], [8.475, 8.174, 2.779], [4.55, 0.018, 1.386], [5.551, 8.671, 5.307], [6.544, 0.093, 6.566], [3.816, 7.702, 8.76], [7.163, 8.396, 7.387], [4.093, 2.136, 10.354], [1.855, 4.034, 5.643], [7.837, 7.159, 9.402], [4.701, 4.281, 4.049], [0.081, 8.608, 4.168], [3.874, 3.989, 1.529], [10.48, 10.353, 7.069], [8.131, 2.423, 10.372], [0.7, 4.114, 10.367], [5.988, 3.89, 10.437], [8.581, 0.329, 8.867], [3.816, 4.999, 9.78], [1.08, 7.967, 6.396], [1.676, 9.258, 8.535], [10.422, 2.06, 8.362], [6.333, 2.547, 5.33], [8.252, 4.738, 9.54], [7.777, 6.108, 1.269], [4.297, 3.539, 6.544], [6.389, 5.056, 5.98], [1.492, 6.009, 1.44], [6.732, 0.131, 3.01], [6.905, 2.801, 8.11], [9.93, 6.062, 2.775], [8.249, 9.098, 5.215], [3.002, 5.659, 7.369], [8.863, 4.037, 5.359], [2.722, 2.558, 3.621], [8.78, 1.594, 6.335], [9.824, 8.109, 8.126]], "Si": [[9.216, 2.518, 4.913], [6.867, 9.272, 6.074], [4.106, 9.426, 5.264], [7.857, 0.852, 10.27], [0.817, 5.732, 2.88], [1.413, 3.209, 4.335], [5.436, 3.862, 5.445], [8.21, 0.719, 2.673], [7.912, 5.37, 5.547], [8.424, 6.564, 2.698], [9.598, 0.885, 7.696], [3.15, 6.211, 8.886], [8.439, 6.076, 10.429], [0.437, 8.904, 7.548], [4.06, 3.256, 2.968], [4.688, 0.594, 10.507], [1.404, 7.945, 4.816], [2.847, 4.11, 6.913], [5.152, 0.482, 2.85], [0.814, 5.702, 10.657], [9.216, 9.054, 3.92], [3.311, 9.226, 8.382], [4.404, 3.743, 0.003], [8.354, 7.455, 7.889], [7.257, 3.474, 9.525]]}}, "run_times": ["a learned potential's quench at 7 K/ps in LAMMPS, 4 melts to a run, 4 runs (401 atoms): 5,141 to 5,272 s each on 4 vCPUs (AMD EPYC).", "a learned potential's quench of 6 small cells in LAMMPS (80 atoms): 263 s on 4 vCPUs (AMD EPYC).", "r²SCAN relaxation, 6 runs (80 atoms): 21 to 58 s each on 16 vCPUs (AMD EPYC, Intel Xeon).", "r²SCAN single point, 6 runs (80 atoms): 6 to 12 s each on 16 vCPUs (AMD EPYC).", "HSE06 single point, 6 runs (80 atoms): 15 to 22 s each on 16 vCPUs (AMD EPYC)."]}